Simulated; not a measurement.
{"formula": "BaCmSi4N7", "space_group": "P6_3mc", "property": "magnetic ordering temperature, exchange couplings and magnons", "method": {"name": "r²SCAN fit to collinear orders' energies, with a classical Monte Carlo", "program": "The DFT code and UppASD 6.0.2", "known_error": "Our tests had too few crystals with such spins to give its error."}, "notes": ["These values belong to the calculated collinear order, which may well not be the real one, and another order would have others.", "The couplings are from the energies of collinear orders, with the relaxed crystal held. 10 runs were made, in cells of up to 52 atoms. The k-meshes have 16 to 48 points.", "The Curie–Weiss temperature is much rougher than an ordering temperature, and can have the wrong sign where couplings compete.", "With the same couplings, quantum spins S would have mean-field and Curie–Weiss temperatures (S + 1)/S times as large as these classical ones.", "The remaining notes are on the crystal's structure and ground state.", "Nearly all the compounds of Cm from which the hull is built are copies of like elements' compounds, so a missing competing phase is likelier than usual.", "The gap in r²SCAN is typically 20 to 30% too narrow, by our tests.", "With spin–orbit coupling a gap in r²SCAN is usually too narrow, so it needn't be nearer the real one than the gap without.", "r²SCAN can choose the wrong magnetic order, or give one to a crystal that really has none."], "caution": "Some of these results are doubtful; see the notes after them.", "values": {"neel_temperature_K": null}, "structure": {"cell": {"a": 6.121, "c": 9.967}, "sites": [["Ba", "2b", "1/3", "2/3", 0], ["Cm", "2b", "1/3", "2/3", 0.3729], ["Si", "2a", 0, 0, 0.4523], ["Si", "6c", 0.1745, 0.8255, 0.6824], ["N", "2a", 0, 0, 0.2621], ["N", "6c", 0.1502, 0.8498, 0.5129], ["N", "6c", 0.4854, 0.5146, 0.7323]], "relaxed_in": "r²SCAN", "starting_structure": "a guess, made by putting other elements into another crystal's structure, with its cell estimated from like compounds, by learned potentials and a fit to DFT's volumes"}, "ground_state": {"method": "r²SCAN", "program": "dft", "energy_above_hull_meV_per_atom": 36, "magnetic_order": "antiferromagnetic"}, "notes_on_the_results": {"notes": ["Because of the f moments of Cm, none of the figures below is given as a value.", "They are fitted to E = −Σ J e·e over pairs of unit vectors, so a positive J favours parallel spins. There are 3 couplings, out to 8.6 Å, which take in those of longer bonds. The fit misses the energies by 0.01 meV per spin, where those energies span 2.2 meV per spin. The spins are Cm 7.0 μB, by the orders' net moments. Spin–orbit coupling is left out, and the functional describes the f moments of Cm badly, so what follows may be far from the truth.", "The chief couplings in meV, each with the first atom's number of such neighbours and how their spins lie: Cm–Cm −0.35 (6 at 6.12 Å, 67% opposed), −0.19 (6 at 6.12 Å, 67% opposed), −0.01 (6 at 8.65 Å, parallel).", "All of one atom's couplings add up to: Cm +0.99 meV. In such a sum each counts as positive where it favours this order. In the model, parallel spins lie 2.2 meV per spin above this order, with the structure held.", "Cooled in UppASD, the model ends in a spiral or canted state, 0.07 meV per spin below this order. That gain is 11.8% of the cooled state's energy. In that state the Cm–Cm pairs at 6.12 Å that are opposed in this order have a mean cosine of 0.00, and the Cm–Cm pairs at 6.12 Å that are parallel in this order have a mean cosine of −0.95.", "In a classical Monte Carlo (UppASD) the cooled state orders at 1.4 K, against 4.4 K in mean field. That state isn't the collinear order that was calculated. The Curie–Weiss temperature is −13 K for these classical spins.", "The remaining notes are on the crystal's structure and ground state.", "The ground state's band edges weren't searched for again with spin–orbit coupling, so its gap with that may be too wide."]}, "run_times": {"this_property": ["r²SCAN single point, 8 runs (52 atoms, spin-polarised): from 28 s (32 k-points) to 81 s (16 k-points) on 16 vCPUs, summing to 7.4 min.", "r²SCAN single point, 2 runs (26 atoms, 48 k-points, spin-polarised): 50 to 52 s each on 4 vCPUs (Intel Xeon).", "UppASD, classical Heisenberg Monte Carlo temperature scan with the model's ground state (4 spins and 36 couplings per cell, supercells of some thousands of spins): 31 s on 16 vCPUs (AMD EPYC).", "Together these used 2.2 vCPU-hours."]}}